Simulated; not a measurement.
{"property": "wetting of a surface by a metal: the energies of its first pseudomorphic layers", "metal": "W", "substrate": "Pd(110)", "series": ["Whole layers on Pd(110), by the metal", "Whole layers of W, by the substrate"], "slab": "The slab was cut from the bulk crystal, and its lowest 3 atoms are held. Its cell has 11 atoms.", "method": "Plane-wave PAW DFT, with a dipole correction, a 17×12 k-mesh shifted off Γ and 0.15 eV of Gaussian smearing, from which the energies are extrapolated to none. r²SCAN+rVV10 (cutoff 450 eV) chose the structures. PBEsol (420 eV), rev-vdW-DF2 (420 eV) and RPBE (420 eV) relaxed those again wherever they give a value, with no wider search. Each of these has its own lattice constant. In the DFT code each final energy had a search for lower electronic states with collinear spins, which doesn't try every magnetic order. There is no spin–orbit, zero-point or thermal term, and no vibrations were calculated. The free atom is in each method's lowest state, which needn't be the real atom's.", "search": "Each layer has one atom in the face's smallest cell. It was relaxed from each deep hollow of the best stack so far. The stacks of two and three were also built whole on the clean slab, with each layer in either of its two deepest places, and relaxed. Each method then relaxed the best again from a shifted start with no symmetry, while the other places may be saddles. The buried layer began as the first, with its atom and the substrate's top one swapped. The face's smallest cell allows nothing with a longer period, such as a slightly denser or looser layer, a dislocation, a ripple, or an alloy or antiferromagnetic order within a layer, any of which could lie lower. The clean face is unreconstructed too, which favours wetting where the real one reconstructs.", "definitions": "A layer's energy is the best stack's with it less the best without it, for each atom, over the unstrained bulk metal. If the first is negative, a whole layer is lower than large islands on this bare surface, so the metal wets it in equilibrium. If it's positive, this pseudomorphic layer alone doesn't wet.", "known_errors": "This method missed our own mark against measurements. In r²SCAN+rVV10 the first layer's sign gave the observed growth in 29 of 35 pairs, and wrongly said 'wets' in 1 and 'does not wet' in 5, while guessing that metals alone are wetted gets 29. Most of the latter misses are cobalt's. Real growth needn't be in equilibrium, and no nitride or carbide was among those pairs. On twelve of their own faces, metals' layers, which should be zero, were within 0.04 eV of it (about 1% of their cohesive energies). The smallest cell can hold a layer that isn't stable. ", "doubts": ["Some of these results are doubtful; see the notes after them."], "layers'_energies_over_the_bulk_metal_eV": {"layer 1": {"r²SCAN+rVV10": 1.32, "PBEsol": 1.08, "rev-vdW-DF2": 1.11, "RPBE": 1.31}, "layer 2": {"r²SCAN+rVV10": 0.22, "PBEsol": 0.18, "rev-vdW-DF2": 0.16, "RPBE": 0.21}, "layer 3": {"r²SCAN+rVV10": 0.56, "PBEsol": 0.48, "rev-vdW-DF2": 0.46, "RPBE": 0.39}}, "agreement_on_the_sign": {"layer 1": "all 4 methods agree", "layer 2": "all 4 methods agree", "layer 3": "all 4 methods agree"}, "first_layer's_change_of_the_surface_energy_J_per_m2": {"r²SCAN+rVV10": 1.98, "PBEsol": 1.62, "rev-vdW-DF2": 1.64, "RPBE": 1.88}, "first_layer's_binding_against_free_atoms_eV": {"r²SCAN+rVV10": 7.03, "PBEsol": 8.07, "rev-vdW-DF2": 7.62, "RPBE": 6.34}, "first_layer_buried_under_the_substrate's_top_layer_over_lying_on_it_eV": {"r²SCAN+rVV10": -1.19, "PBEsol": -1.25, "rev-vdW-DF2": -1.2, "RPBE": -1.23}, "free_atom's_unpaired_electrons": {"r²SCAN+rVV10": 6.0, "PBEsol": 6.0, "rev-vdW-DF2": 6.0, "RPBE": 6.0}, "bulk_metal_cohesive_energy_eV": {"r²SCAN+rVV10": 8.35, "PBEsol": 9.14, "rev-vdW-DF2": 8.73, "RPBE": 7.65}, "in_r²SCAN+rVV10": {"surface_cell_ang": [[2.751, 0.0], [0.0, 3.89]], "bulk_metal": "bcc, with a = 3.162 Å", "principal_strains_of_the_layers_percent": {"against fcc (110) at the same volume per atom": [-2.3, -2.3]}, "clean_slab": {"work_function_eV": 4.79}, "with 1 layer": {"neighbours_beneath_from_the_first_layer_up": ["1 Pd at 2.53 Å and 4 Pd at 2.62 Å, and straight above Pd at a depth of 2.53 Å"], "bader_charges_from_the_first_layer_up_e": [0.66], "Hirshfeld_moments_from_the_first_layer_up_muB": [-0.01], "top_layer's_d_band_centre_within_-10_to_8_eV_of_the_Fermi_level_eV": -0.38, "work_function_eV": 4.4, "atoms_ang": ["Pd 0.000 0.000 2.000", "Pd 1.376 1.945 3.376", "Pd 0.000 0.000 4.751", "Pd 1.376 1.945 6.141", "Pd 0.000 0.000 7.508", "Pd 1.376 1.945 8.889", "Pd 0.000 0.000 10.273", "Pd 1.376 1.945 11.661", "Pd 0.000 0.000 13.025", "Pd 1.376 1.945 14.450", "Pd 0.000 0.000 15.886", "W 1.376 1.945 16.982"]}, "with 2 layers": {"neighbours_beneath_from_the_first_layer_up": ["2 Pd at 2.71 Å, 1 Pd at 2.73 Å and 2 Pd at 2.76 Å, and straight above Pd at a depth of 2.72 Å", "2 W at 2.61 Å, 1 Pd at 2.78 Å and 2 W at 2.98 Å"], "bader_charges_from_the_first_layer_up_e": [0.48, 0.03], "Hirshfeld_moments_from_the_first_layer_up_muB": [-0.02, 0.19], "top_layer's_d_band_centre_within_-10_to_8_eV_of_the_Fermi_level_eV": 0.23, "work_function_eV": 4.37, "atoms_ang": ["Pd 0.000 0.000 2.000", "Pd 1.376 1.945 3.376", "Pd 0.000 0.000 4.751", "Pd 1.376 1.945 6.141", "Pd 0.001 0.000 7.506", "Pd 1.378 1.945 8.888", "Pd 0.003 0.000 10.271", "Pd 1.378 1.945 11.648", "Pd 0.005 0.000 13.037", "Pd 1.383 1.945 14.434", "Pd 0.001 0.000 15.821", "W 1.426 1.945 17.159", "W 2.422 3.890 18.584"]}, "with 3 layers": {"neighbours_beneath_from_the_first_layer_up": ["1 Pd at 2.68 Å, 2 Pd at 2.70 Å and 2 Pd at 2.72 Å, and straight above Pd at a depth of 2.68 Å", "2 W at 2.73 Å, 1 Pd at 2.81 Å and 2 W at 2.92 Å", "2 W at 2.56 Å, 1 W at 2.89 Å and 2 W at 2.93 Å"], "bader_charges_from_the_first_layer_up_e": [0.56, 0.08, -0.06], "Hirshfeld_moments_from_the_first_layer_up_muB": [0.02, 0.01, 0.23], "top_layer's_d_band_centre_within_-10_to_8_eV_of_the_Fermi_level_eV": 0.1, "work_function_eV": 4.45, "atoms_ang": ["Pd 0.000 0.000 2.000", "Pd 1.376 1.945 3.376", "Pd 0.000 0.000 4.751", "Pd 1.375 1.945 6.141", "Pd -0.001 0.000 7.506", "Pd 1.374 1.945 8.888", "Pd -0.003 0.000 10.272", "Pd 1.373 1.945 11.651", "Pd -0.003 0.000 13.034", "Pd 1.364 1.945 14.442", "Pd -0.016 0.000 15.831", "W 1.377 1.945 17.124", "W 2.559 3.890 18.635", "W 3.561 5.836 19.960"]}, "with the buried layer": {"top_atoms_ang": ["Pd 0.000 0.000 13.077", "Pd 1.376 1.945 14.424", "W 0.000 0.000 15.707", "Pd 1.376 1.945 17.100"]}}, "notes_on_the_results": {"doubts": ["The program questioned the state or energy of the stack of 2 in RPBE (unconfirmed_state), the stack of 3 in r²SCAN+rVV10 (unconfirmed_state), the stack of 3 in RPBE (unconfirmed_state), the clean slab in r²SCAN+rVV10 (unconfirmed_state) and the clean slab in RPBE (unconfirmed_state).", "The clean slab is magnetic in r²SCAN+rVV10 and RPBE, which may be an artefact, and the energies there include whatever of that magnetism the metal quenches."]}, "run_times": ["r²SCAN+rVV10 relaxation of a bulk metal in the DFT code, 2 runs (1 atoms): 9 s each on 8 vCPUs (AMD EPYC).", "r²SCAN+rVV10 relaxation of a clean slab (11 atoms): 249 s on 16 vCPUs (AMD EPYC).", "r²SCAN+rVV10 relaxation of whole layers, with the search for lower states, in the DFT code, 18 runs (12 to 14 atoms): 390 to 1,650 s each on 8 vCPUs (AMD EPYC, AMD EPYC 9755, Intel Xeon).", "r²SCAN+rVV10 relaxation of whole layers from a shifted start, with no symmetry, in the DFT code, 5 runs (12 to 14 atoms): 216 to 318 s each on 8 vCPUs (AMD EPYC).", "PBEsol relaxation of a bulk metal in the DFT code, 2 runs (1 atoms): 7 to 8 s each on 8 vCPUs (AMD EPYC).", "PBEsol relaxation of a clean slab (11 atoms): 46 s on 16 vCPUs (AMD EPYC).", "PBEsol relaxation of whole layers, with the search for lower states, in the DFT code, 4 runs (12 to 14 atoms): 155 to 282 s each on 8 vCPUs (AMD EPYC).", "PBEsol relaxation of whole layers from a shifted start, with no symmetry, in the DFT code, 4 runs (12 to 14 atoms): 79 to 146 s each on 8 vCPUs (AMD EPYC).", "rev-vdW-DF2 relaxation of a bulk metal in the DFT code, 2 runs (1 atoms): 9 to 12 s each on 8 vCPUs (AMD EPYC).", "rev-vdW-DF2 relaxation of a clean slab (11 atoms): 37 s on 16 vCPUs (AMD EPYC).", "rev-vdW-DF2 relaxation of whole layers, with the search for lower states, in the DFT code, 4 runs (12 to 14 atoms): 229 to 279 s each on 8 vCPUs (AMD EPYC).", "rev-vdW-DF2 relaxation of whole layers from a shifted start, with no symmetry, in the DFT code, 4 runs (12 to 14 atoms): 97 to 143 s each on 8 vCPUs (AMD EPYC).", "RPBE relaxation of a bulk metal in the DFT code, 2 runs (1 atoms): 7 to 12 s each on 8 vCPUs (AMD EPYC).", "RPBE relaxation of a clean slab (11 atoms): 29 s on 16 vCPUs (AMD EPYC).", "RPBE relaxation of whole layers, with the search for lower states, in the DFT code, 4 runs (12 to 14 atoms): 239 to 407 s each on 8 vCPUs (AMD EPYC).", "RPBE relaxation of whole layers from a shifted start, with no symmetry, in the DFT code, 4 runs (12 to 14 atoms): 205 to 316 s each on 8 vCPUs (AMD EPYC).", "r²SCAN+rVV10 single point of a clean slab, with the search for lower states, in the DFT code (11 atoms): 215 s on 16 vCPUs (AMD EPYC).", "r²SCAN+rVV10 states of a free atom in the DFT code (1 atoms): 31 s on 8 vCPUs (AMD EPYC).", "PBEsol single point of a clean slab, with the search for lower states, in the DFT code (11 atoms): 67 s on 16 vCPUs (AMD EPYC).", "PBEsol states of a free atom in the DFT code (1 atoms): 13 s on 8 vCPUs (AMD EPYC).", "rev-vdW-DF2 single point of a clean slab, with the search for lower states, in the DFT code (11 atoms): 74 s on 16 vCPUs (AMD EPYC).", "rev-vdW-DF2 states of a free atom in the DFT code (1 atoms): 30 s on 8 vCPUs (AMD EPYC).", "RPBE single point of a clean slab, with the search for lower states, in the DFT code (11 atoms): 130 s on 16 vCPUs (AMD EPYC).", "RPBE states of a free atom in the DFT code (1 atoms): 13 s on 8 vCPUs (AMD EPYC)."]}